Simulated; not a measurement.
{"property": "how strain changes a point defect's energies", "host": "silicon", "formula": "Si", "defect": "As on a site of Si paired with an interstitial N", "symbol": "As_Si–N_i", "method": "Plane-wave PAW DFT, in a supercell of 256 sites with one k-point away from Γ, Gaussian smearing of 0.01 eV and no symmetry, at 0 K and without vibrations, dispersion or spin–orbit coupling. Each charge starts from its own lowest site, structure and spin, which a search of many sites, rebonded shapes and random moves had found in r²SCAN and HSE06, without strain and with an older build. HSE06 relaxed the atoms to 0.005 eV/Å without strain, and to 0.01 at each strain of the series. DD-r²SCAN and r²SCAN each moved the atoms again, without strain. Each method has its own lattice and elastic constants, and its cutoff's middle is 510 eV in HSE06, 570 eV in DD-r²SCAN and 570 eV in r²SCAN. DD-r²SCAN is a dielectric-dependent global hybrid on r²SCAN, whose 8.5% of exact exchange is the inverse of r²SCAN's optical permittivity. G₀W₀ gives only the slope of the host's gap, on r²SCAN's orbitals and lattice and among 6×6×6 k-points, and warned that its gap or screening isn't converged. Each relaxed cell was searched for lower electronic states. A strained one starts from the unstrained structure and magnetic order, so another form may come lower under strain. Dipoles come from the stress less the perfect supercell's, averaged over the defect's own symmetry. Charged formation energies have Kumagai and Oba's correction, with r²SCAN's static permittivity and its slope in the strain. Their dipoles take the band edge's own slope, in place of the program's estimated offset.", "known_error": "Against measurements, and as a share of their mean size, HSE06 missed the volumes of 12 dopants in Si, Ge, GaAs and diamond by 20% on average, the pressure shifts of 16 levels in Si, Ge, GaAs and InP by 19%, and the traceless dipoles of 6 defects in Si and diamond by 26%, with every clear sign right. Most of those levels' shifts are largely the band's own. No other host was checked, and so no oxide or nitride.", "definitions": "Strain and stress are positive in tension. The conventional cell's a lies along x and its b in the plane of x and y, and tensors are listed as xx, yy, zz, yz, xz and xy. The elastic dipole is minus the formation energy's slope in the strain, with the atoms' chemical potentials fixed. The relaxation volume is that energy's slope in the pressure, where 1 Å³ is 6.24 meV/GPa. It's the crystal's change of volume at a fixed number of sites. An atom's listed neighbours are only its nearest, and may leave out bonds that are over about a tenth longer. A charged defect's values depend on where its electrons go, and have the Fermi level tied to the valence band's top unless they name the conduction band. Where a strain splits either edge, dipoles and slopes take its mean, while the series takes the highest valence state and the lowest conduction one. Under biaxial strain the crystal is a film on the named plane with a free face, and under uniaxial stress a bar along the named direction with free sides, both by linear elasticity. Slopes are for the printed orientation under each equivalent plane or direction. The series takes at each sign the one that lowers the energy most, as if the defect could turn. Each charge is oriented and turned by itself, so the difference of two charges' printed slopes needn't be a level's.", "notes": ["At the charge +2: In the search this pair lay above its separated parts at every Fermi level, so it isn't bound, and would last only while they can't move."], "host_crystal": {"space_group": "Fd-3m", "a_b_c_Å": {"HSE06": [5.439, 5.439, 5.439], "DD-r²SCAN": [5.438, 5.438, 5.438], "r²SCAN": [5.444, 5.444, 5.444]}, "volume_per_atom_Å3": {"HSE06": 20.11, "DD-r²SCAN": 20.1, "r²SCAN": 20.17}, "bulk_modulus_GPa": {"HSE06": 98, "DD-r²SCAN": 99, "r²SCAN": 97}, "elastic_constants_in_HSE06_GPa": {"C11": 169, "C12": 63, "C44": 81}, "band_gap_eV": {"HSE06": 1.14, "DD-r²SCAN": 1.13, "r²SCAN": 0.77}, "gap_under_pressure_meV_per_GPa": {"HSE06": -17.8, "DD-r²SCAN": -17.0, "r²SCAN": -17.7, "G₀W₀": -15.4}, "dipole_to_add_per_unit_charge_for_the_conduction_band_in_HSE06_eV": [-1.7, -1.7, -1.7, 0.0, 0.0, 0.0]}, "states": [{"charge": 2, "net_spin_μB": 0, "structure_in_HSE06": {"point_group_within_0.04_Å": "1", "in_words": "One As has 4 Si at 2.39 to 2.42 Å, and lies on a site of Si, which in the perfect crystal has 4 neighbours at a mean 2.35 Å. One N lies between the sites, with 3 Si at 1.70 to 1.80 Å. One Si has 1 N at 1.70 Å and 2 Si at 2.29 Å, and lies 0.66 Å from a site of Si, which in the perfect crystal has 4 neighbours at a mean 2.35 Å. The host's other largest moves are Si by 0.36 Å and Si by 0.31 Å.", "nearest_atoms_Å": ["Si 0.97 -0.04 1.72", "N 0.88 0.04 0.03", "As -1.85 -0.01 -1.75", "Si -0.26 1.28 -0.50", "Si 2.10 -1.14 -0.54", "Si 2.41 1.48 2.64", "Si -0.55 -1.47 2.66", "Si -0.44 -1.39 -3.13", "Si -3.23 1.43 -3.10", "Si -3.20 -1.36 -0.26"]}, "Bader_charges_and_volumes_in_HSE06": "As -1.31 e and 28.3 Å³; N -2.43 e and 17.5 Å³; Si +0.32 e and 19.1 Å³", "elastic_dipole_eV": {"HSE06": [0.2, -0.2, 15.1, -1.1, 1.0, 7.4], "DD-r²SCAN": [0.2, -0.2, 15.3, -1.2, 1.0, 7.4], "r²SCAN": [0.3, 0.0, 15.2, -1.2, 1.0, 7.3]}, "relaxation_volume_Å3": {"HSE06": 8.2, "DD-r²SCAN": 8.2, "r²SCAN": 8.5}, "relaxation_volume_with_the_Fermi_level_at_the_conduction_band_Å3": {"HSE06": 2.5, "DD-r²SCAN": 2.8, "r²SCAN": 2.9}, "slopes_of_the_formation_energy": {"meV_per_%_of_biaxial_strain": {"(0 0 1)": {"HSE06": 112, "DD-r²SCAN": 113, "r²SCAN": 108}, "(0 1 0)": {"HSE06": -154, "DD-r²SCAN": -156, "r²SCAN": -155}, "(1 0 0)": {"HSE06": -147, "DD-r²SCAN": -150, "r²SCAN": -149}}, "meV_per_%_of_strain_under_uniaxial_stress": {"[1 1 0]": {"HSE06": -26, "DD-r²SCAN": -26, "r²SCAN": -27}, "[1 -1 0]": {"HSE06": 131, "DD-r²SCAN": 131, "r²SCAN": 128}, "[1 0 -1]": {"HSE06": -62, "DD-r²SCAN": -62, "r²SCAN": -62}, "[0 1 1]": {"HSE06": -57, "DD-r²SCAN": -58, "r²SCAN": -58}, "[1 0 1]": {"HSE06": -82, "DD-r²SCAN": -84, "r²SCAN": -83}, "[0 1 -1]": {"HSE06": -81, "DD-r²SCAN": -82, "r²SCAN": -82}}}}, {"charge": 0, "net_spin_μB": 0, "structure_in_HSE06": {"point_group_within_0.04_Å": "m", "in_words": "One As has 3 Si at 2.38 to 2.41 Å and 1 Si at 2.77 Å, and lies on a site of Si, which in the perfect crystal has 4 neighbours at a mean 2.35 Å. One N lies between the sites, with 3 Si at 1.71 to 1.79 Å. The host's other largest moves are Si by 0.55 Å, Si by 0.52 Å and Si by 0.31 Å.", "nearest_atoms_Å": ["N 1.48 -1.48 -0.51", "As -1.48 1.48 0.51", "Si 2.63 -2.63 -1.02", "Si 1.03 -1.03 1.10", "Si 0.23 -0.23 -0.84", "Si -2.92 2.92 -0.71", "Si -0.15 2.85 1.99", "Si -2.85 0.15 1.99"]}, "elastic_dipole_eV": {"HSE06": [4.7, 4.7, 9.9, 4.3, -4.3, -2.2], "DD-r²SCAN": [4.6, 4.6, 10.0, 4.4, -4.4, -2.2], "r²SCAN": [4.5, 4.5, 9.9, 4.2, -4.2, -2.1]}, "relaxation_volume_Å3": {"HSE06": 10.5, "DD-r²SCAN": 10.4, "r²SCAN": 10.5}, "slopes_of_the_formation_energy": {"meV_per_%_of_biaxial_strain": {"(0 0 1)": {"HSE06": -20, "DD-r²SCAN": -19, "r²SCAN": -18}, "(0 1 0), (1 0 0)": {"HSE06": -111, "DD-r²SCAN": -113, "r²SCAN": -111}}, "meV_per_%_of_strain_under_uniaxial_stress": {"[1 1 0]": {"HSE06": 14, "DD-r²SCAN": 15, "r²SCAN": 14}, "[1 -1 0]": {"HSE06": -32, "DD-r²SCAN": -32, "r²SCAN": -31}, "[1 0 -1], [0 1 1]": {"HSE06": -98, "DD-r²SCAN": -99, "r²SCAN": -97}, "[1 0 1], [0 1 -1]": {"HSE06": -6, "DD-r²SCAN": -6, "r²SCAN": -7}}}}], "levels": [{"transition": "(+2/0)", "notes": ["In r²SCAN it lies outside the gap."], "above_the_valence_band_eV": {"HSE06": 0.17, "DD-r²SCAN": 0.11, "r²SCAN": -0.07}, "growth_of_its_distance_from_the_valence_band_meV_per_GPa": {"HSE06": 7, "DD-r²SCAN": 7, "r²SCAN": 6}, "growth_of_its_distance_from_the_conduction_band_meV_per_GPa": {"HSE06": -25, "DD-r²SCAN": -24, "r²SCAN": -24}}], "agreement_of_the_methods": "Each of the defect's volumes and slopes has 3 methods. Of the 19 that aren't close to zero, they agree on every sign, and their range is a median 2% of the largest size. They agree on the order of the charges' volumes.", "series_in_HSE06": {"hydrostatic_pressure": {"volume_change_%": [-1.5, 0.0, 1.5], "pressure_GPa": [1.52, 0.0, -1.42], "band_gap_eV": [1.109, 1.136, 1.162], "charge_+2": {"change_in_formation_energy_meV": [77, 0, -75], "the_same_at_the_conduction_band_meV": [23, 0, -23], "mean_distance_from_As_to_its_4_nearest_Si_Å": [2.394, 2.406, 2.419], "mean_distance_from_N_to_its_3_nearest_Si_Å": [1.747, 1.752, 1.756]}, "charge_0": {"change_in_formation_energy_meV": [96, 0, -96], "mean_distance_from_As_to_its_3_nearest_Si_Å": [2.392, 2.402, 2.412], "mean_distance_from_N_to_its_3_nearest_Si_Å": [1.743, 1.745, 1.747]}, "(+2/0)_above_the_valence_band_eV": [0.18, 0.171, 0.16]}, "biaxial_strain_on_(0 0 1)_unless_another_is_named": {"strain_%": [-2.0, -1.0, 0.0, 1.0, 2.0], "stress_GPa": [-3.92, -1.9, 0.0, 1.8, 3.49], "volume_change_per_unit_strain": 1.26, "band_gap_eV": [0.89, 1.015, 1.136, 0.965, 0.8], "rise_of_the_valence_top_beyond_its_mean_slope_meV": [97, 46, 0, 86, 169], "what_spin–orbit_coupling_would_add_to_that_rise_meV": [0, 0, 0, -14, -15], "charge_+2": {"plane": ["(0 0 1)", "(0 0 1)", null, "(0 1 0)", "(0 1 0)"], "change_in_formation_energy_meV": [-52, -25, 0, 12, 11], "the_same_at_the_conduction_band_meV": [-544, -267, 0, -330, -661], "mean_distance_from_As_to_its_4_nearest_Si_Å": [2.386, 2.396, 2.406, 2.417, 2.428], "mean_distance_from_N_to_its_3_nearest_Si_Å": [1.742, 1.747, 1.752, 1.755, 1.759]}, "charge_0": {"plane": ["(0 0 1)", "(0 0 1)", null, "(0 1 0)", "(0 1 0)"], "change_in_formation_energy_meV": [32, 18, 0, -114, -236], "mean_distance_from_As_to_its_3_nearest_Si_Å": [2.386, 2.394, 2.402, 2.41, 2.419], "mean_distance_from_N_to_its_3_nearest_Si_Å": [1.739, 1.742, 1.745, 1.746, 1.748]}, "(+2/0)_above_the_valence_band_eV": [0.213, 0.193, 0.171, 0.108, 0.047]}, "uniaxial_stress_along_[1 1 0]_unless_another_is_named": {"strain_%": [-1.0, 0.0, 1.0], "stress_GPa": [-1.76, 0.0, 1.7], "volume_change_per_unit_strain": 0.59, "band_gap_eV": [1.027, 1.136, 1.048], "rise_of_the_valence_top_beyond_its_mean_slope_meV": [74, 0, 40], "what_spin–orbit_coupling_would_add_to_that_rise_meV": [-13, 0, -5], "charge_+2": {"direction": ["[1 -1 0]", null, "[1 0 1]"], "change_in_formation_energy_meV": [13, 0, -7], "the_same_at_the_conduction_band_meV": [-205, 0, -183], "mean_distance_from_As_to_its_4_nearest_Si_Å": [2.402, 2.406, 2.411], "mean_distance_from_N_to_its_3_nearest_Si_Å": [1.747, 1.752, 1.753]}, "charge_0": {"direction": ["[1 1 0]", null, "[1 0 -1]"], "change_in_formation_energy_meV": [-15, 0, -102], "mean_distance_from_As_to_its_3_nearest_Si_Å": [2.396, 2.402, 2.403], "mean_distance_from_N_to_its_3_nearest_Si_Å": [1.745, 1.745, 1.746]}, "(+2/0)_above_the_valence_band_eV": [0.157, 0.171, 0.123]}}, "run_times": ["HSE06 relaxation and search for lower states of the perfect supercell, in the DFT code (256 atoms): 48 s on one H200.", "HSE06 relaxation and search for lower states, in the DFT code, 2 runs (257 atoms): 53 to 58 s each on one H200.", "HSE06 relaxations and searches for lower states under strain of the perfect supercell, in the DFT code, 7 runs (256 atoms): 78 to 147 s each on one H200.", "HSE06 relaxations and searches for lower states under strain, in the DFT code, 2 runs (257 atoms): 392 to 419 s each on one H200.", "DD-r²SCAN relaxation and search for lower states of the perfect supercell, in the DFT code (256 atoms): 62 s on one H200.", "DD-r²SCAN relaxation and search for lower states, in the DFT code, 2 runs (257 atoms): 82 to 94 s each on one H200.", "r²SCAN relaxation and search for lower states of the perfect supercell, in the DFT code (256 atoms): 229 s on 16 vCPUs (AMD EPYC).", "r²SCAN relaxation and search for lower states, in the DFT code, 2 runs (257 atoms): 307 to 324 s each on 16 vCPUs (AMD EPYC)."]}